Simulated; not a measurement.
{"formula": "RbTaWO6", "space_group": "Ima2", "property": "band gap", "method": {"name": "HSE06, without phonons or spin–orbit coupling, but for the values that name the coupling", "program": "dft"}, "notes": ["HSE06's band edges were sought on its k-mesh, at points where the ground state's bands lie at or near their edges, and where its own levels pointed to a narrower gap. So a place that symmetry doesn't fix is usually taken from those bands, and is only rough.", "The change that spin–orbit coupling makes to the gap is from HSE06 made self-consistent with it.", "Coordinates of k are in the reciprocal axes of the conventional cell."], "structure": {"cell": {"a": 7.336, "b": 10.176, "c": 7.536}, "sites": [["Rb", "4b", 0.25, 0.1384, 0], ["Ta", "4a", 0, 0, 0.4301], ["W", "4b", 0.25, 0.7414, 0.21], ["O", "4b", 0.25, 0.0674, 0.4184], ["O", "4b", 0.25, 0.6793, 0.4293], ["O", "8c", 0.0691, 0.6285, 0.1109], ["O", "8c", 0.0692, 0.6294, 0.7408]], "relaxed_in": "r²SCAN", "starting_structure": "a guess, made by putting other elements into another crystal's structure, and relaxing or resizing it with learned potentials"}, "values": {"band_gap_eV": 4.71, "gap_type": "indirect", "valence_top_at": "zone-boundary point k = (0, 1, 0)", "conduction_bottom_at": "Γ", "least_direct_gap_eV": 4.95, "least_direct_gap_at": "near k = (0.57, 0.11, 0)", "band_gap_with_spin_orbit_eV": 4.67, "least_direct_gap_with_spin_orbit_eV": 4.77}, "measured": ["Measured on RbWTaO6 (Fd-3m): band gap 3.8 eV (powder)."], "ground_state": {"method": "r²SCAN", "program": "dft", "energy_above_hull_meV_per_atom": 0, "band_gap_eV": 3.7, "band_gap_with_spin_orbit_eV": 3.65, "magnetic_order": "none"}, "notes_on_the_results": {"on_the_method": {"known_error": "In our tests on 35 oxides of early transition metals to which it gave over 4 eV, HSE06's gap was always wider than the measured one, mostly an edge of absorption, by 1.0 eV on average."}}, "run_times": {"this_property": ["HSE06 single point with band energies, 2 runs (18 atoms): 37 s (16 k-points, bands at 2 k-points) and 38 s (3×3×3 k-mesh, bands at 8 k-points) on 16 vCPUs (Intel Xeon).", "HSE06+SOC single point with band energies (18 atoms, 16 k-points, bands at 2 k-points): 88 s on 16 vCPUs (AMD EPYC).", "Together these used 43 vCPU-minutes."]}}